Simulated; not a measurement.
{"series": "added HCl, on aminated monoclinic HfO₂(001), with 3.8 bridging NH₂ and 3.8 bridging OH per nm²", "what_changes": "the coverage", "about": "These values are gathered from the members' own records, and the series may have further members that aren't given here. A pair of members is compared in the methods that have both. The methods disagree on it if two put it in opposite orders, each by more than any stated margin, and it's otherwise too close to tell if one is within that margin. Signs are counted likewise. A percentage is null where the mean size is within the margin. Agreement between methods doesn't show that they're right.", "quantities": [{"quantity": "the mean energy of HCl(g) → HCl(surface, split or whole), in eV"}, {"quantity": "the rise of the vacuum level over the slab's inside, in eV", "methods_and_checks": ["r²SCAN+rVV10, on the lowest structures that a search on learned potentials and DFT's relaxations found. A mean or a change counts from the starting surface. RPBE, rev-vdW-DF2 and HSE06 are single points on the r²SCAN+rVV10 structures and lattice, and of those only rev-vdW-DF2 has dispersion. The cell keeps the untreated lattice, so a modified layer can be strained. Energies have no zero-point, thermal or spin–orbit terms, and none is a barrier. These values haven't been checked against measurements. A rebuilt layer's shift of levels depends on the structure that its search ended in, which all the methods share. In 76 such layers a second search moved it by a mean 22% (0.24 eV) in r²SCAN+rVV10, and by up to 2 eV, with a change of sign. It moved 78 plain overlayers' shifts by a mean 4%, and seven of those by 0.05 to 0.5 eV."], "members": [{"member": "0.9 per nm², or 1/4 for each (1×1) cell of the unreconstructed face", "note": "Its own record lists a doubt.", "RPBE": -0.13, "rev-vdW-DF2": -0.15}, {"member": "1.9 per nm², or 1/2 for each (1×1) cell of the unreconstructed face", "note": "Its own record lists a doubt.", "RPBE": -0.57, "rev-vdW-DF2": -0.58, "HSE06": -0.62}, {"member": "3.8 per nm², or 1 for each (1×1) cell of the unreconstructed face", "note": "Its own record lists a doubt.", "r²SCAN+rVV10": -0.04, "RPBE": -0.02, "rev-vdW-DF2": -0.05, "HSE06": -0.04}, {"member": "5.7 per nm², or 3/2 for each (1×1) cell of the unreconstructed face", "note": "Its own record lists a doubt.", "RPBE": 0.87, "rev-vdW-DF2": 0.81, "HSE06": 0.87}, {"member": "7.6 per nm², or 2 for each (1×1) cell of the unreconstructed face", "note": "Its own record lists a doubt.", "RPBE": 0.53, "rev-vdW-DF2": 0.47, "HSE06": 0.52}]}, {"quantity": "the energy to take off H₂O(g), in eV", "methods_and_checks": ["r²SCAN+rVV10. Each value is one local removal from the lowest structure that a search found, with ligands from within 5 Å. What stays behind was only relaxed, so a value is an upper bound, and can jump by several eV between members with the atom that was within reach and how well its hole heals. All the methods share those structures, so their agreement doesn't make such a jump a trend in etching. None has been checked against a measurement. RPBE, rev-vdW-DF2 and HSE06 are single points on the r²SCAN+rVV10 structures and lattice, and of those only rev-vdW-DF2 has dispersion. The cell keeps the untreated lattice, so a modified layer can be strained. Energies have no zero-point, thermal or spin–orbit terms, and none is a barrier."], "members": [{"member": "0.9 per nm², or 1/4 for each (1×1) cell of the unreconstructed face", "note": "Bonds cut: 1 O–H and 2 Hf–O. It had 1 of its 2 ligands, and took 1 from other atoms. Its own record lists a doubt.", "RPBE": 1.31, "rev-vdW-DF2": 2.06, "HSE06": 1.98}, {"member": "1.9 per nm², or 1/2 for each (1×1) cell of the unreconstructed face", "note": "Bonds cut: 2 Hf–O, 1 N–H and 1 O–H. It had none of its 2 ligands, and took 2 from other atoms. Its own record lists a doubt.", "RPBE": 1.27, "rev-vdW-DF2": 2.08, "HSE06": 1.9}, {"member": "3.8 per nm², or 1 for each (1×1) cell of the unreconstructed face", "note": "Bonds cut: 2 Hf–O and 1 N–H. It had 1 of its 2 ligands, and took 1 from other atoms. Its own record lists a doubt.", "RPBE": 1.43, "rev-vdW-DF2": 2.1, "HSE06": 1.89}, {"member": "5.7 per nm², or 3/2 for each (1×1) cell of the unreconstructed face", "note": "Bonds cut: 2 Hf–O and 1 O–H. It had 1 of its 2 ligands, and took 1 from other atoms. Its own record lists a doubt.", "RPBE": 1.07, "rev-vdW-DF2": 1.53, "HSE06": 1.58}, {"member": "7.6 per nm², or 2 for each (1×1) cell of the unreconstructed face", "note": "Bonds cut: 2 Hf–O and 1 O–H. It had 1 of its 2 ligands, and took 1 from other atoms. Its own record lists a doubt.", "RPBE": 0.74, "rev-vdW-DF2": 1.54, "HSE06": 1.44}]}, {"quantity": "the energy to take off HfCl₄(g), in eV", "methods_and_checks": ["r²SCAN+rVV10. Each value is one local removal from the lowest structure that a search found, with ligands from within 5 Å. What stays behind was only relaxed, so a value is an upper bound, and can jump by several eV between members with the atom that was within reach and how well its hole heals. All the methods share those structures, so their agreement doesn't make such a jump a trend in etching. None has been checked against a measurement. RPBE, rev-vdW-DF2 and HSE06 are single points on the r²SCAN+rVV10 structures and lattice, and of those only rev-vdW-DF2 has dispersion. The cell keeps the untreated lattice, so a modified layer can be strained. Energies have no zero-point, thermal or spin–orbit terms, and none is a barrier."], "members": [{"member": "5.7 per nm², or 3/2 for each (1×1) cell of the unreconstructed face", "note": "Bonds cut: 5 Hf–O and 5 Hf–Cl. It had 2 of its 4 ligands, but by the net change it left 1 of those behind, and took 3 from other atoms. Its own record lists a doubt.", "RPBE": 0.75, "rev-vdW-DF2": 4.04, "HSE06": 3.03}, {"member": "7.6 per nm², or 2 for each (1×1) cell of the unreconstructed face", "note": "Bonds cut: 5 Hf–O and 3 Hf–Cl. It had 2 of its 4 ligands, and took 2 from other atoms. Its own record lists a doubt.", "RPBE": 0.43, "rev-vdW-DF2": 3.12, "HSE06": 2.32}]}]}